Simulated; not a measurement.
{"formula": "Sr6Sc2Al4O15", "space_group": "C2", "property": "surface energy and band edges", "of": {"face": "(0 0 1)", "terminations": ["SrO, with Sr at 0.21 Å beneath it as cut", "Sr, with O at 0.14 Å beneath it as cut"]}, "method": {"name": "r²SCAN on a slab", "program": "dft"}, "notes": ["The cut breaks 20.6 Sr–O (2.45 to 2.87 Å), 4.1 Sc–O (2.25 Å) and 2.1 Al–O (1.74 Å) bonds per nm², for the two new faces together.", "The slab's two sides differ, so its energy and stress are their means, and any pair of numbers is in the order of the terminations.", "The slab is bare and stoichiometric. A learned potential (PET-OMat) chose its cut and starting positions, from which r²SCAN relaxed it, with its middle held.", "The remaining notes are on the crystal's structure and ground state.", "The gap in r²SCAN is typically 20 to 30% too narrow, by our tests."], "caution": "Some of these results are doubtful; see the notes after them.", "structure": {"cell": {"a": 17.215, "b": 5.626, "c": 7.559, "beta": 91.33}, "sites": [["Sr", "2a", 0, 0, 0], ["Sr", "2b", 0, 0.9401, 0.5], ["Sr", "4c", 0.1621, 0.5464, 0.9722], ["Sr", "4c", 0.1736, 0.5268, 0.4983], ["Sc", "4c", 0.1583, 0.0263, 0.2489], ["Al", "4c", 0.0153, 0.5007, 0.2283], ["Al", "4c", 0.1923, 0.0352, 0.7552], ["O", "2a", 0, 0.4846, 0], ["O", "4c", 0.0549, 0.2225, 0.2779], ["O", "4c", 0.0707, 0.6064, 0.6894], ["O", "4c", 0.0874, 0.7222, 0.2537], ["O", "4c", 0.1401, 0.03, 0.9535], ["O", "4c", 0.1616, 0.0296, 0.5303], ["O", "4c", 0.2383, 0.3012, 0.2278], ["O", "4c", 0.2472, 0.3006, 0.7664]], "relaxed_in": "r²SCAN", "starting_structure": "a guess, made by putting other elements into another crystal's structure, and relaxing or resizing it with learned potentials", "slab": {"atoms": 81, "thickness_A": 22.7, "surface_cell": {"a": 5.63, "b": 9.06, "gamma": 71.9}}}, "values": {"mean_surface_energy_J_per_m2": null, "ionisation_energy_eV": null, "electron_affinity_eV": null}, "ground_state": {"method": "r²SCAN", "program": "dft", "energy_above_hull_meV_per_atom": 0, "magnetic_order": "none"}, "notes_on_the_results": {"notes": ["Those differ slightly, which adds to the error of any difference between the runs, and can by itself fail a check.", "More than 3.5 Å below the face, neighbouring atoms move 1.0 Å against each other as the slab relaxes, so it may no longer be a piece of this crystal. So its figures are unreliable, and none is given as a value."], "on_the_method": {"known_error": "None applies, since it gives no value."}}, "run_times": {"this_property": ["The learned potential PET-OMat, first guess at the structure, which DFT may not use (27 atoms): 11 s on 4 vCPUs (Intel Xeon).", "The learned potential PET-OMat, screening and relaxations of candidate slabs, 3 runs (at most 128 atoms): from 3.7 min (1 face) to 20 min (15 faces) on 16 vCPUs (AMD EPYC), summing to 29 min.", "r²SCAN single point, 2 runs (81 atoms, cell with vacuum): 2.1 min (12 k-points) and 15 min (80 k-points) on 16 vCPUs (AMD EPYC).", "r²SCAN single point, 3 runs (27 atoms): from 28 s (36 k-points) to 40 s (48 k-points) on 4 vCPUs (AMD EPYC), summing to 98 s.", "r²SCAN single point, 28 runs: from 13 s (54 atoms, 6 k-points, cell with vacuum) to 2.8 min (81 atoms, 50 k-points, cell with vacuum) on 16 vCPUs, summing to 24 min.", "r²SCAN relaxation in a fixed cell, 13 runs (cell with vacuum): from 31 s (54 atoms, 9 k-points, 6 steps) to 4.2 min (81 atoms, 6 k-points, 10 steps) on 16 vCPUs, summing to 19 min.", "r²SCAN single point with band energies, 6 runs (cell with vacuum): from 1.7 min (81 atoms, 12 k-points, bands at 22 k-points) to 4.2 min (162 atoms, 6 k-points, bands at 14 k-points) on 16 vCPUs, summing to 16 min.", "r²SCAN single point with band energies, 2 runs (27 atoms, bands at 1 k-point): 15 s (15 k-points) and 21 s (30 k-points) on 4 vCPUs (AMD EPYC).", "HSE06 single point with band energies (27 atoms, 15 k-points, bands at 2 k-points): 28 s on 16 vCPUs (AMD EPYC).", "HSE06 single point, 5 runs (cell with vacuum): from 60 s (54 atoms, 6 k-points) to 3.5 min (108 atoms, 3 k-points) on 16 vCPUs, summing to 11 min.", "Together these used 31 vCPU-hours.", "These runs were for 7 cuts of its faces together."]}}